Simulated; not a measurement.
{"what": "One Ar atom of 35 eV hits bare amorphous InGaZnO₄, along the normal, as an ion from a plasma would", "aimed_at": "point 1 of an evenly scattered sequence", "series": "Other records change one of the energy, the projectile, the angle, the aim and the surface.", "method": "Born–Oppenheimer dynamics on r²SCAN forces from plane-wave PAW DFT in VASP, at a cutoff of 400 eV, with the PAW files O_GW_new, Zn_GW, In_d_GW, Ga_d_GW, H_GW and Ar_GW, the Γ point, Gaussian smearing of 0.08 eV and no dipole correction. Our script moved the atoms by velocity Verlet, with a varying time step. The slab was relaxed in r²SCAN, to forces of 0.04 eV/Å, and starts at rest, with no thermal or zero-point motion. The Ar arrives as a neutral atom with 35 eV far from the surface, and stands for an ion that has been neutralised on its way in. The atoms at the slab's back are on weak springs, with friction and a mass of at least 16 daltons, so that they take up the shock as a deep solid would. Atoms over 6.1 Å to the side of the first contact have a weaker friction, which takes up what would have spread sideways, unless the projectile has touched them or they're off their sites. Spin-polarised states are tried as atoms come loose. They're also tried every 70 steps while a bond is broken. If a trial's state is lower, and the atom or group that gains the moment is loose, that gets the difference back as motion, having been pulled back by too high a state. Otherwise the difference is lost. Whatever comes clear of the slab is taken out of the cell, and its energy is corrected for the rest of its way by calculating it and the slab apart. The run ends 60 fs after the last atom had 1 eV or was on its way out, or at a limit of time or steps. It goes on for up to 510 fs after the hardest collision while a halogen, or a projectile heavier than He, is driven in and most of the energy is potential, since it may then rebound. If a bond has changed, an atom other than H is over 2 Å from its place, or the slab has gained or lost an atom, it's then relaxed with its back held, which is a sudden quench.", "surface": "The slab was cut from a glass that the learned potential PET-MAD-S 1.6 quenched from the melt, and that r²SCAN+rVV10 relaxed to zero stress. Its lower part is held, and carries three split water molecules. That potential placed the water, and annealed the slab, and r²SCAN+rVV10 then chose among several forms. This is one patch of 1.2 nm² of one glass, whose sites differ from each other and from other patches'. For this impact it was repeated sideways, to 2 times the area. The cell is Ga₂₄In₂₄Zn₂₄O₁₀₂H₁₂, over 233 Å², and 11.4 Å thick. Here only 40 atoms count as its back, and the rest are free.", "known_errors": "This is one trajectory, and no yield or mean. The first collision changes smoothly with the aim and the energy, but what leaves and what damage stays can change wholly with a shift of a few tenths of an Å, as a real surface's vibrations would bring. The surface is undamaged, where one under a plasma is soon disordered. The electrons stay in their ground state, so an ion's neutralisation energy and any heating of the electrons are left out. Along the part of its path that lies no more than 1 Å outside the slab, Lindhard and Scharff's formula puts the projectile's loss to them at 1.6 eV (5% of its energy), which is only a rough guide for so slow an atom. The usual cells' sizes and frictions were tested with the learned potential NEP89 and a ZBL repulsion, on 780 impacts of Ar at 25 to 75 eV on 13 surfaces, against cells of about 800 to 1,500 atoms, which for the amorphous ones were wider but no deeper. The projectile's fate was the same in 97%, and the energy that it kept differed by a mean 0.4% of the impact's. Where either cell lost an atom off its top, both lost as many in about 70%. The counts of broken bonds differed by 28% of their mean. This sort of impact hasn't been checked against measurements.", "depths": "Depths count down from the host's top, which is the highest atom of its own elements in the slab at rest, outside any loose molecule, and are negative above that. Bonds are judged by distance.", "first_atoms_near_the_line_of_flight_in_r²SCAN": [{"atom": "O", "depth_Å": 2.03, "off_the_line_by_Å": 0.86, "bonded_to": "1 Ga, 1 In and 1 Zn", "its_shortest_bond_Å": 1.86, "Bader_charge_e": -1.24}, {"atom": "Zn", "depth_Å": 2.03, "off_the_line_by_Å": 1.02, "bonded_to": "3 O", "its_shortest_bond_Å": 1.87, "Bader_charge_e": 1.23}, {"atom": "In", "depth_Å": 3.81, "off_the_line_by_Å": 1.78, "bonded_to": "5 O", "its_shortest_bond_Å": 2.11, "Bader_charge_e": 1.9}, {"atom": "O", "depth_Å": 4.96, "off_the_line_by_Å": 1.19, "bonded_to": "2 Ga and 1 In", "its_shortest_bond_Å": 1.88, "Bader_charge_e": -1.3}], "outcome_in_r²SCAN": "The Ar is reflected, and keeps 0.91 eV (2.6% of its energy). Nothing else leaves within 296 fs. Once relaxed, atoms of the slab that have moved by over 1 Å: 2 Ga, 1 Zn and 3 O (the deepest began 4.3 Å beneath the host's top). The furthest move is 2.83 Å. Bonds between its remaining atoms that are broken: 5 Ga–O, 2 Zn–O and 1 In–O. New ones: 6 Ga–O and 5 Zn–O (1.85 to 2.30 Å).", "the_trajectory_in_r²SCAN": {"fs": 296, "steps": 123, "the_projectile's_greatest_depth_Å": 1.34, "its_closest_approaches_Å": {"Ga": 2.37, "In": 3.02, "O": 1.63, "Zn": 1.48}, "what_came_clear": [{"what": "Ar", "through": "the top", "clear_after_fs": 236, "kinetic_energy_far_away_eV": 0.91, "degrees_from_the_normal": 31, "turned_by_degrees": 149, "cost_of_the_rest_of_its_way_when_taken_out_eV": 0.02}], "greatest_kinetic_energy_of_one_of_the_slab's_atoms_eV": {"O": {"in_the_trajectory": 6.16, "from_a_head-on_collision_of_two_free_atoms": 28.59}, "In": {"in_the_trajectory": 2.02, "from_a_head-on_collision_of_two_free_atoms": 26.81}, "Ga": {"in_the_trajectory": 2.39, "from_a_head-on_collision_of_two_free_atoms": 32.42}, "Zn": {"in_the_trajectory": 12.2, "from_a_head-on_collision_of_two_free_atoms": 32.96}}, "where_the_energy_is_at_the_end_eV": {"the_motion_of_all_that_left": 0.91, "the_motion_of_all_that_stayed": 11.52, "potential_energy": 15.51, "taken_up_by_friction": 6.88, "lost_by_the_total's_error": 0.18}, "some_steps": {"columns": ["fs", "the projectile's depth, Å", "its kinetic energy, eV", "its nearest atom, Å", "the slab's kinetic energy, eV", "the potential energy, eV"], "rows": [[1.0, -1.72, 35.04, "O 3.85", 0.0, -0.04], [6.0, -1.07, 35.06, "O 3.22", 0.0, -0.06], [11.0, -0.42, 34.78, "O 2.60", 0.0, 0.21], [16.1, 0.23, 32.06, "O 2.03", 0.11, 2.78], [21.7, 0.86, 17.86, "Zn 1.57", 2.68, 14.43], [24.7, 1.09, 8.06, "Zn 1.48", 7.94, 19.07], [34.2, 1.33, 2.99, "O 2.01", 18.42, 13.54], [54.8, 1.19, 1.55, "Ga 2.45", 21.13, 12.28], [112.0, 0.26, 0.77, "O 2.73", 12.75, 21.13], [144.1, -0.3, 0.88, "O 3.12", 13.2, 19.58], [174.1, -0.85, 0.92, "O 3.06", 13.27, 18.39], [232.9, -1.93, 0.93, "O 3.71", 13.53, 16.04], [274.9, null, null, null, 11.74, 16.23]]}}, "the_hardest_collision": {"about": "The step with the greatest force on the projectile, before anything had left. Its potential energy counts from the slab at rest and the projectile far away, and is a single point in each method on r²SCAN's structures.", "fs": 24.7, "depth_Å": 1.09, "nearest_atom": "Zn", "distance_Å": 1.48, "r²SCAN_force_eV_per_Å": 52.4, "the_projectile's_kinetic_energy_eV": 8.06, "potential_energy_eV": {"r²SCAN": 19.07, "r²SCAN+rVV10": 18.87, "PBEsol": 18.05, "RPBE": 19.78}, "the_methods'_spread": "1.73 eV, which is 5% of the impact's energy"}, "afterwards": {"about": "The slab was relaxed in r²SCAN to forces of 0.07 eV/Å, which can leave a few tenths of an eV of strain. The lasting energy is that of this slab, and of each atom or group that was taken out, relaxed and at rest, over the untouched slab's and the free projectile's. The other methods' are single points on r²SCAN's structures.", "lasting_energy_eV (negative is downhill)": {"r²SCAN": 2.82, "r²SCAN+rVV10": 2.82, "PBEsol": 2.63, "RPBE": 2.43}, "methods_on_its_sign": "they agree", "starting_places_with_no_like_atom_within_1_Å": "2 Ga, 1 Zn and 3 O", "the_furthest_moves_of_over_1_Å": ["O from 0.25 0.82 -2.03 to 0.07 3.55 -2.79", "Ga from -2.37 -4.36 -4.32 to -4.16 -5.34 -3.50", "Zn from -0.13 -1.01 -2.03 to -0.73 -2.58 -3.41", "O from -0.29 3.81 -1.58 to -1.78 4.59 -0.82", "Ga from -0.86 2.26 -2.41 to -1.73 3.52 -2.24", "O from -3.70 -3.47 -3.20 to -4.26 -3.86 -2.42"]}, "starting_structure": {"about": "36 atoms at and beneath the first contact, relaxed in r²SCAN. All places are in Cartesian Å, with x and y from the aim, and z from the host's top. The line of flight crosses x = y = 0 at z = 1.94.", "cell": [[-10.511, 10.751, 0.0], [-11.147, -10.751, 0.0], [0.0, 0.0, 25.4]], "r²SCAN_gap_on_these_k-points_eV": 2.0, "atoms": ["O 2.21 2.76 0.00", "O -2.07 -4.00 -0.42", "O 0.96 -5.01 -0.95", "In 3.62 1.94 -1.18", "Ga 1.60 3.92 -1.21", "Ga -0.90 -5.07 -1.34", "O -0.29 3.81 -1.58", "Zn 2.17 -3.83 -1.62", "O 3.87 -3.15 -1.79", "Ga -2.45 -2.99 -1.89", "O 0.25 0.82 -2.03", "Zn -0.13 -1.01 -2.03", "O -2.01 -1.23 -2.21", "O 3.04 0.37 -2.40", "Ga -0.86 2.26 -2.41", "Zn 3.28 -1.47 -2.44", "O -2.61 1.77 -2.57", "Ga -4.47 2.13 -2.59", "O 1.21 -2.29 -2.61", "O 2.87 3.57 -2.60", "O -1.14 -4.04 -2.88", "O -3.70 -3.47 -3.20", "O -4.80 0.55 -3.59", "In -2.76 0.05 -3.80", "In 1.53 0.92 -3.81", "O -0.12 2.28 -4.15", "O 4.22 -1.61 -4.20", "Ga 0.74 -2.62 -4.41", "O 0.86 -0.82 -4.96", "Ga -0.46 3.87 -5.02", "O 3.18 1.38 -5.02", "O -0.65 -3.59 -5.27", "O -2.62 -1.07 -5.46", "O -2.69 1.69 -5.54", "O 0.76 1.30 -6.80", "Ga 1.06 -0.52 -6.82"]}, "run_times": ["r²SCAN relaxation in VASP, 2 runs (186 atoms): 4,363 to 9,011 s each on 32 vCPUs (AMD EPYC).", "single points of a free atom or molecule in VASP, in several spin states (r²SCAN) (1 atoms): 32 s on 16 vCPUs (AMD EPYC).", "a leg of a r²SCAN trajectory in VASP, 10 runs (187 atoms): 3,786 to 9,865 s each on 32 vCPUs (AMD EPYC).", "r²SCAN relaxation in VASP, after an impact (186 atoms): 10,822 s on 32 vCPUs (AMD EPYC).", "single points in VASP (r²SCAN, r²SCAN+rVV10, PBEsol, RPBE), 3 runs (186 to 187 atoms): 1,561 to 2,637 s each on 32 vCPUs (AMD EPYC, Intel Xeon).", "single points of a free atom or molecule in VASP, in several spin states (r²SCAN, r²SCAN+rVV10, PBEsol, RPBE) (1 atoms): 54 s on 16 vCPUs (AMD EPYC).", "r²SCAN single point in VASP, with Bader's charges by critic2 (186 atoms): 1,355 s on 32 vCPUs (AMD EPYC)."]}